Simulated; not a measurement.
{"property": "local vibrational modes of a defect", "host": "zinc-blende AlAs", "formula": "AlAs", "defect": "O on a site of As paired with an interstitial H", "symbol": "O_As–H_i", "charge": "+2", "space_group_of_the_host": "F-43m", "series": ["Local modes of an interstitial H paired with another defect, in zinc-blende AlAs", "Local modes of O_As–H_i in zinc-blende AlAs, by charge", "Local modes of O_As–H_i(+2) across hosts"], "method": "Every value is calculated by DFT, and not measured, in the plane-wave PAW program VASP 6.6.1, and is in the meta-GGA r²SCAN unless it's under another method's name. The cell has 64 sites, on the lattice of r²SCAN in our DFT code, with a shifted 2×2×2 k-mesh, a cutoff of 500 eV and the PAW files Al, As_GW, H_GW and O_GW_new. Its charge has a uniform background, and its forces no correction for that. Each run began with a rough one in PBEsol, from neutral atoms, whose mismatch in charge can set off a BRMIX warning there. The form and spin that it starts from were the lowest at this charge in HSE06, in a search of many sites, shapes and spins in our DFT code, on an earlier build, in which this charge is stable for some Fermi levels. That leaves out states whose carrier spreads into the host's bands. Such a search misses a lower form in about 4% of cases. r²SCAN relaxed that start, and moved each light atom (H#2 and O#1) by ±0.02 Å along three axes. The other force constants began as the perfect supercell's in r²SCAN, with guessed springs for new bonds. Those that a local mode needs were then calculated, by further moves along it, until at least 95% of it lay along calculated moves. That analysis is by our own code. To compare methods, r²SCAN, the screened hybrid HSE06 and the GGAs PBEsol and RPBE were each set to relax the defect in a cell of 64 sites with one k-point, and to move it there along the highest of those modes, up to three (only the highest of a degenerate set), allowing for a small change in their shape. All keep that one lattice. Each method's own would change its values. A stretch's anharmonic levels solve Schrödinger's equation on r²SCAN's curve along that mode alone. That leaves out its coupling to bends, rotation and the neighbours' own motion, which matters most for H between two atoms or in a strong hydrogen bond. There is no dispersion term, spin–orbit coupling, temperature or zero-point expansion of the lattice.", "lab_check": "For modes of H, r²SCAN passed a check against 43 measured lines, mostly stretches, in Si, Ge, III–V and II–VI compounds and oxides. Taking the anharmonic fundamental where one is given, it was 3.3% off on average and 12% at worst, and its changes between defects in one host were 15% off, with the right sign in all 61 that were over 3%. Ten of those stretches have only a harmonic value, which was 5% too high on average. With the same anharmonic shifts, HSE06 was about 4% off (mostly too high), PBEsol 6% (mostly too low) and RPBE 3%. For modes of heavier atoms, r²SCAN passed a check against 45 measured lines in semiconductors, with none in an oxide. It found no mode for one. Its harmonic values of the rest were 2.0% off on average and 9% at worst, and its changes between defects in one host were 8% off, with the right sign in 269 of the 270 that were over 3%. HSE06 was about 2% off, and PBEsol and RPBE 3 to 4% too low. Over both H and heavier atoms, 45 isotope shifts were 4.6% off. Most of the measured lines were read in abstracts, reviews and tables, and no mode in a gap of the host's bands was among them.", "known_error": "No larger cell was tried in this host. In silicon, a cell of this size with this k-mesh mostly gave wavenumbers up to 3% lower than one of 216 sites, and another structure for H beside Pt or Ag. Harder PAW files at 950 eV changed 115 defects' modes by 0.5% on average and 7% at most. Moving every atom changed three defects' by at most 0.2%. A mode near a band's edge can count as local in one cell and not in another, and one can be missed if it's weakly localised, above all in a gap, or if it lies mostly on a displaced neighbour. Under 1,000 cm⁻¹ HSE06's values, which come from its forces, are now and then rough. ", "definitions": "A local mode here lies outside the perfect crystal's phonon bands (over 1% above their top, or in a gap and 2.5% clear of them), and has at least 30% of its kinetic energy on the light atoms and their neighbours. The defect's other atoms may have modes of their own, which are given apart, and only where they were calculated and lie over 2% above the bands. The point group is that of the atoms within about 3 Å of the defect, to 0.05 Å. Modes that it makes degenerate are given as one, at their mean, since the cell's shape and its k-points can split them, and can lower the point group too. Wavenumbers are harmonic unless they're called anharmonic, and are for each element's commonest isotope. Whether a mode shows in infrared absorption or Raman scattering isn't calculated. A light atom's force constants and own wavenumbers are with every other atom held, along its three principal axes, and aren't lines of a spectrum. Its quartiles are those of the wavenumbers among which its kinetic energy along that axis is shared once all atoms move. Inside the host's bands these are rough, since they rest mostly on the perfect crystal's force constants, and are no sharp lines. A small v is a vacancy.", "notes": ["In the search this charge was not stable in r²SCAN, so it may not occur in equilibrium."], "structure_in_r²SCAN": {"shape": "One O lies 0.90 Å from a 4-fold site of As, with 1 H at 0.98 Å and 2 Al at 1.93 Å. One H lies between the sites, with 1 O at 0.98 Å and 2 Al at 2.33 Å. Those two atoms are 0.98 Å apart.", "point_group": "Cs", "atoms_Å": {"O#1": "0.000 0.000 0.000", "H#2": "-0.277 -0.664 -0.664", "Al#3": "0.672 1.416 -1.129", "Al#4": "0.672 -1.129 1.416", "Al#5": "-2.718 -1.635 -1.635", "As#6": "-0.821 2.851 -2.567", "As#7": "1.974 0.199 2.971", "As#8": "-0.821 -2.567 2.851", "As#9": "1.974 2.971 0.199"}, "largest_force_left_eV/Å": 0.007}, "electrons_in_r²SCAN": {"net_spin_μB": 0, "least_gap_within_one_spin_at_the_k_point_eV": 1.74, "energies_of_other_net_spins_above_it_unrelaxed_with_64_sites_and_one_k_point_eV": {"2 μB": 1.66}}, "top_of_the_host's_phonon_bands_in_r²SCAN": "404 cm⁻¹, from the force constants of a perfect cell of 216 sites. Those lack the long-range field of the longest longitudinal optical waves, which may lie higher, or in a gap. Without that field a gap among the optical bands can also close, and a mode in it then isn't listed.", "local_modes": [{"r²SCAN_wavenumber_cm⁻¹": 3493, "degeneracy": 1, "lies": "765% above the host's phonon bands", "motion": "It mainly stretches O#1–H#2.", "shares_of_its_kinetic_energy": {"H#2": 0.94, "O#1": 0.06}, "moves_for_a_longest_of_1": {"O#1": "0.02 0.04 0.04", "H#2": "-0.29 -0.68 -0.68"}, "changes_of_bonds_with_those_moves": {"O#1–H#2": 1.06}, "direction_of_H#2's_move": "17° from a ⟨110⟩ direction", "isotopes_in_r²SCAN": [{"change": "D in place of H at H#2", "wavenumber_cm⁻¹": 2542, "shift_cm⁻¹": -951.4, "ratio_of_H's_to_D's": 1.374}, {"change": "¹⁸O in place of ¹⁶O at O#1", "wavenumber_cm⁻¹": 3482, "shift_cm⁻¹": -11.2}], "anharmonic_in_r²SCAN": {"fundamental_cm⁻¹": 3276, "change_from_the_harmonic_%": -6.2, "first_overtone_cm⁻¹": 6309, "fundamental_with_D_cm⁻¹": 2429, "ratio_of_H's_to_D's": 1.349, "change_in_O#1–H#2_in_Å_and_energy_in_eV": ["-0.257 2.890", "-0.128 0.490", "0.000 0.000", "0.128 0.258", "0.257 0.762", "0.385 1.267", "0.514 1.671"]}, "by_method_with_64_sites_and_one_k_point_cm⁻¹": {"r²SCAN": 3504, "HSE06": 3592, "PBEsol": 3320, "RPBE": 3406}, "methods'_range_as_%_of_their_mean": 7.9}, {"r²SCAN_wavenumber_cm⁻¹": 1082, "degeneracy": 1, "lies": "168% above the host's phonon bands", "motion": "H#2 moves across its bond to O#1: a bend, or wag.", "shares_of_its_kinetic_energy": {"H#2": 0.94, "O#1": 0.05}, "moves_for_a_longest_of_1": {"O#1": "0.00 0.04 -0.04", "H#2": "0.00 -0.71 0.71"}, "direction_of_H#2's_move": "0° from a ⟨110⟩ direction", "isotopes_in_r²SCAN": [{"change": "D in place of H at H#2", "wavenumber_cm⁻¹": 790, "shift_cm⁻¹": -291.6, "ratio_of_H's_to_D's": 1.369}, {"change": "¹⁸O in place of ¹⁶O at O#1", "wavenumber_cm⁻¹": 1079, "shift_cm⁻¹": -2.7}], "by_method_with_64_sites_and_one_k_point_cm⁻¹": {"r²SCAN": 1088, "HSE06": 1095, "PBEsol": 1044, "RPBE": 1047}, "methods'_range_as_%_of_their_mean": 4.8}, {"r²SCAN_wavenumber_cm⁻¹": 573, "degeneracy": 1, "lies": "42% above the host's phonon bands", "motion": "H#2 moves across its bond to O#1: a bend, or wag.", "shares_of_its_kinetic_energy": {"H#2": 0.74, "O#1": 0.16, "Al#3": 0.04, "Al#4": 0.04}, "moves_for_a_longest_of_1": {"O#1": "-0.05 0.07 0.07", "H#2": "0.98 -0.15 -0.15"}, "direction_of_H#2's_move": "12° from a ⟨100⟩ direction", "isotopes_in_r²SCAN": [{"change": "D in place of H at H#2", "no_value": "It then mixes with other modes, or no longer counts as local."}, {"change": "¹⁸O in place of ¹⁶O at O#1", "wavenumber_cm⁻¹": 568, "shift_cm⁻¹": -5.2}], "by_method_with_64_sites_and_one_k_point_cm⁻¹": {"r²SCAN": 565, "HSE06": 579, "PBEsol": 557, "RPBE": 571}, "methods'_range_as_%_of_their_mean": 3.8}, {"r²SCAN_wavenumber_cm⁻¹": 469, "degeneracy": 1, "lies": "16% above the host's phonon bands", "shares_of_its_kinetic_energy": {"O#1": 0.68, "Al#4": 0.12, "Al#3": 0.12, "H#2": 0.02}, "moves_for_a_longest_of_1": {"O#1": "0.00 0.71 -0.71", "H#2": "0.00 0.53 -0.53", "Al#3": "-0.08 -0.27 0.15", "Al#4": "0.09 -0.15 0.28"}, "changes_of_bonds_with_those_moves": {"O#1–Al#4": 1.25, "O#1–Al#3": -1.24}, "direction_of_O#1's_move": "0° from a ⟨110⟩ direction", "isotopes_in_r²SCAN": [{"change": "D in place of H at H#2", "wavenumber_cm⁻¹": 463, "shift_cm⁻¹": -6.5, "ratio_of_H's_to_D's": 1.014}, {"change": "¹⁸O in place of ¹⁶O at O#1", "wavenumber_cm⁻¹": 451, "shift_cm⁻¹": -18.0}]}, {"r²SCAN_wavenumber_cm⁻¹": 433, "degeneracy": 1, "lies": "7% above the host's phonon bands", "shares_of_its_kinetic_energy": {"Al#3": 0.28, "Al#4": 0.28, "O#1": 0.26, "H#2": 0.03}, "moves_for_a_longest_of_1": {"O#1": "-0.66 -0.20 -0.19", "H#2": "0.74 -0.48 -0.47", "Al#3": "0.35 0.46 -0.01", "Al#4": "0.35 -0.01 0.46", "Al#5": "-0.07 -0.02 -0.02", "As#7": "-0.04 -0.04 -0.04", "As#9": "-0.04 -0.04 -0.04"}, "changes_of_bonds_with_those_moves": {"O#1–Al#4": 0.71, "O#1–Al#3": 0.73}, "direction_of_O#1's_move": "23° from a ⟨100⟩ direction", "isotopes_in_r²SCAN": [{"change": "D in place of H at H#2", "wavenumber_cm⁻¹": 423, "shift_cm⁻¹": -9.3, "ratio_of_H's_to_D's": 1.022}, {"change": "¹⁸O in place of ¹⁶O at O#1", "wavenumber_cm⁻¹": 427, "shift_cm⁻¹": -6.0}]}, {"r²SCAN_wavenumber_cm⁻¹": 245, "degeneracy": 1, "lies": "in the gap between the host's phonon bands, from 217 to 329 cm⁻¹", "shares_of_its_kinetic_energy": {"O#1": 0.43, "As#7": 0.12, "As#9": 0.11, "Al#4": 0.08, "Al#3": 0.07}, "moves_for_a_longest_of_1": {"O#1": "-0.84 -0.36 -0.40", "H#2": "-0.31 -0.48 -0.52", "Al#3": "-0.21 -0.18 0.11", "Al#4": "-0.22 0.14 -0.22", "As#7": "0.13 0.09 0.18", "As#9": "0.13 0.18 0.08"}, "direction_of_O#1's_move": "22° from a ⟨111⟩ direction", "isotopes_in_r²SCAN": [{"change": "¹⁸O in place of ¹⁶O at O#1", "wavenumber_cm⁻¹": 239, "shift_cm⁻¹": -6.2}]}, {"r²SCAN_wavenumber_cm⁻¹": 238, "degeneracy": 1, "lies": "in the gap between the host's phonon bands, from 217 to 329 cm⁻¹", "shares_of_its_kinetic_energy": {"Al#3": 0.18, "Al#4": 0.16, "O#1": 0.12, "As#6": 0.11, "As#8": 0.11, "As#9": 0.05, "As#7": 0.04}, "moves_for_a_longest_of_1": {"O#1": "0.04 0.68 -0.59", "H#2": "-0.02 0.76 -0.65", "Al#3": "0.14 0.63 -0.59", "Al#4": "-0.12 0.56 -0.60", "As#6": "0.17 -0.28 0.25", "As#7": "0.12 0.12 0.17", "As#8": "-0.16 -0.26 0.27", "As#9": "-0.15 -0.20 -0.11"}, "isotopes_in_r²SCAN": [{"change": "¹⁸O in place of ¹⁶O at O#1", "wavenumber_cm⁻¹": 236, "shift_cm⁻¹": -1.7}]}], "light_atoms_in_r²SCAN": [{"atom": "H#2", "neighbours_Å": {"O#1": 0.979}, "principal_axes": [{"axis": "-0.29 -0.68 -0.68", "force_constant_eV/Å²": 42.6, "own_wavenumber_cm⁻¹": 3391, "quartiles_cm⁻¹": [3490, 3490, 3490]}, {"axis": "0.00 -0.71 0.71", "force_constant_eV/Å²": 4.11, "own_wavenumber_cm⁻¹": 1054, "quartiles_cm⁻¹": [1080, 1080, 1080]}, {"axis": "-0.96 0.21 0.21", "force_constant_eV/Å²": 0.97, "own_wavenumber_cm⁻¹": 511, "quartiles_cm⁻¹": [430, 570, 570]}], "harmonic_zero_point_energy_saved_by_D_meV": 87}, {"atom": "O#1", "neighbours_Å": {"H#2": 0.979, "Al#4": 1.932, "Al#3": 1.932}, "principal_axes": [{"axis": "0.29 0.68 0.68", "force_constant_eV/Å²": 46.4, "own_wavenumber_cm⁻¹": 888, "quartiles_cm⁻¹": [200, 250, 430]}, {"axis": "0.00 0.71 -0.71", "force_constant_eV/Å²": 12.9, "own_wavenumber_cm⁻¹": 469, "quartiles_cm⁻¹": [380, 470, 470]}, {"axis": "0.96 -0.21 -0.21", "force_constant_eV/Å²": 5.31, "own_wavenumber_cm⁻¹": 300, "quartiles_cm⁻¹": [180, 220, 370]}]}], "bonds_by_method_with_64_sites_and_one_k_point_Å": {"O#1–H#2": {"r²SCAN": 0.979, "HSE06": 0.974, "PBEsol": 0.995, "RPBE": 0.986}}, "host_crystal": {"primitive_cell_Å": ["2.8394 -2.8394 0.0000", "-2.8394 0.0000 -2.8393", "2.8394 2.8394 0.0000"], "supercell_matrices": {"64 sites": [[-2, -4, -2], [-2, 0, 2], [-2, 0, -2]]}}, "run_times": ["r²SCAN relaxation, force constants and local modes, in VASP, in the small cell, on a 2×2×2 k-mesh (65 atoms): 3,295 s on 32 vCPUs (AMD EPYC).", "r²SCAN relaxation and displacements, in VASP, in the small cell (65 atoms): 703 s on 16 vCPUs (AMD EPYC).", "HSE06 relaxation and displacements, in VASP, in the small cell (65 atoms): 588 s on 32 vCPUs (AMD EPYC).", "PBEsol relaxation and displacements, in VASP, in the small cell (65 atoms): 161 s on 16 vCPUs (Intel Xeon).", "RPBE relaxation and displacements, in VASP, in the small cell (65 atoms): 189 s on 16 vCPUs (Intel Xeon).", "r²SCAN single point at another spin, in VASP, in the small cell (65 atoms): 177 s on 16 vCPUs (Intel Xeon)."]}